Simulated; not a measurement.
{"formula": "SiTe2", "space_group": "P2_1/c", "property": "Bader charges", "method": {"name": "r²SCAN+rVV10, with Bader's analysis of the density", "program": "our DFT code", "known_error": "In our tests on over 100 crystals, our DFT code's and VASP's mean charges of an element differed by 0.01 e in the median, and by about 0.3 e at most, in perchlorates, where our DFT code's match a calculation with all the electrons."}, "notes": ["A Bader charge is not an oxidation state: in a salt it's usually smaller, and in an alloy it also counts how the atoms share the space.", "Our own script averages the atoms' charges, and gives any maximum of the density on a bond between two like atoms of a non-metal or metalloid to those atoms.", "The values leave out spin–orbit coupling.", "The remaining notes are on the crystal's structure and ground state.", "Without spin–orbit coupling, a narrow gap in r²SCAN+rVV10 of a compound of Sb, Te, Hg or Tl can be too wide as well as too narrow.", "With spin–orbit coupling a gap in r²SCAN+rVV10 is usually too narrow, so it needn't be nearer the real one than the gap without."], "structure": {"cell": {"a": 6.697, "b": 9.222, "c": 6.615, "beta": 98.33}, "sites": [["Si", "4e", 0.1218, 0.1346, 0.1179], ["Te", "4e", 0.2521, 0.6063, 0.5048], ["Te", "4e", 0.2538, 0.132, 0.4941]], "relaxed_in": "r²SCAN+rVV10", "starting_structure": "a guess, made by putting other elements into another crystal's structure, and relaxing or resizing it with learned potentials"}, "values": {"mean_charges_e": {"Si": 0.88, "Te": -0.44}, "mean_basin_volumes_Å3": {"Si": 16.0, "Te": 42.5}}, "ground_state": {"method": "r²SCAN+rVV10", "program": "our DFT code", "energy_above_hull_meV_per_atom": 7, "magnetic_order": "none"}, "notes_on_the_results": {"notes": ["The remaining notes are on the crystal's structure and ground state.", "The crystal lies 7 meV per atom above another structure of this formula, one built by analogy with a form of SiS₂, in space group P2_1/c too, whose strongest bonds, judged by their lengths, form a three-dimensional network."]}, "run_times": {"this_property": ["Our DFT code, r²SCAN+rVV10 single point with Bader charges (12 atoms, 96 k-points): 14 s on 16 vCPUs (AMD EPYC)."]}}